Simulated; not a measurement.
{"formula": "MnNi3Al4", "space_group": "P4/mmm", "property": "plasma frequency and Fermi velocity", "method": {"name": "r²SCAN", "program": "The DFT code and BoltzTraP2 26.3.1", "known_error": "In our tests on 28 metals, its plasma frequencies missed the measured ones by 13% in the median and were mostly too high, most of all in the magnets Fe and FeSn, at 1.7 and 2.6 times the measured."}, "notes": ["BoltzTraP2 interpolated the bands from 306 irreducible k-points. The sums over the Fermi surface are at 300 K, without spin–orbit coupling. The plasma frequency is Drude's, unscreened. All electrons are taken to have one mean free path λ, which isn't calculated. Correlations that make electrons heavier are left out.", "These are the figures of the magnetic order that is given, and can change much with that order.", "The remaining notes are on the crystal's structure and ground state.", "r²SCAN can give a metal moments that are too large, or that the real one lacks, and can choose the wrong order."], "caution": "The crystal's structure or ground state is in some doubt; see the notes after the results.", "values": {"plasma_frequency_eV": 4.86, "rms_fermi_velocity_1e5_m_per_s": 5.08, "resistivity_times_mean_free_path_1e-16_ohm_m2": 11.1, "lowest_plasma_frequency_eV": 4.3, "highest_plasma_frequency_eV": 5.12, "resistivity_times_mean_free_path_along_best_axis_1e-16_ohm_m2": 9.66, "resistivity_times_mean_free_path_along_worst_axis_1e-16_ohm_m2": 15.9}, "structure": {"cell": {"a": 2.836, "c": 12.178}, "sites": [["Mn", "1a", 0, 0, 0], ["Ni", "1b", 0, 0, 0.5], ["Ni", "2g", 0, 0, 0.2621], ["Al", "2h", 0.5, 0.5, 0.1419], ["Al", "2h", 0.5, 0.5, 0.381]], "relaxed_in": "r²SCAN", "starting_structure": "a guess, made by putting other elements into another crystal's structure, and relaxing or resizing it with learned potentials"}, "ground_state": {"method": "r²SCAN", "program": "dft", "energy_above_hull_meV_per_atom": 7, "magnetic_order": "antiferromagnetic", "kind_of_order_is_decided_in_this_method": false}, "notes_on_the_results": {"notes": ["The plasma frequency is 5.12 eV in the ab plane and 4.30 along c, with a root mean square of 4.86. On their own k-mesh, these sums have 0.43 states per eV and atom at the Fermi level.", "The resistivity times λ is 9.66 × 10⁻¹⁶ Ω m² in the ab plane and 15.9 along c, with a harmonic mean of 11.1.", "The remaining notes are on the crystal's structure and ground state.", "The magnetic order is undecided, since the lowest states are too close to rank with confidence."]}, "run_times": {"this_property": ["r²SCAN single point with band energies, 5 runs (16 atoms, 576 k-points, spin-polarised): from 22 s (bands at 64 k-points) to 46 s (bands at 320 k-points) on 16 vCPUs (AMD EPYC), summing to 2.8 min.", "BoltzTraP2, band interpolation and Boltzmann transport, 3 runs (16 atoms, 20 bands): from 8 s (64 irreducible k-points) to 13 s (306 irreducible k-points) on 4 vCPUs (AMD EPYC), summing to 32 s.", "Together these used 47 vCPU-minutes."]}}